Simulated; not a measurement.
{"formula": "FrK2PtO2", "space_group": "Pnnm", "property": "orbital make-up of the electronic states", "method": {"name": "r²SCAN, with Löwdin's projections of the states", "program": "our DFT code", "known_error": "In our tests on 61 crystals, our DFT code and VASP agreed within 0.05 eV on a centre and 1 point on a share nine times in ten, but another choice of orbitals often changes a share by 10 to 60% of itself, and typically moves a centre by 0.1 eV, or by 0.3 for an early metal's d and 0.7 for a metal's p."}, "notes": ["Our DFT code projects the states on free atoms' orbitals, made orthogonal by Löwdin's method, and our own script averages over energy, so counts and shares are approximate.", "A shell's centre is the mean energy of the middle 80% of its filled states, over all its element's atoms, and its marks are the means around their 10% and 90% points. Its count includes its share of the bonds, so a formally empty shell has one too.", "What a shell has below the lowest energy that is counted, as in the 2s bands of N, O and F, is left out, so its count can be short.", "Energies are from the valence-band top, and states are counted down to −12 eV, or −17 for K 3p. A shell may have gaps between its marks, so its centre is a mean and needn't be a level. Weight in a distant band can pull a mark far out, and the centre too.", "The shares of the highest filled and the lowest empty state are means over any states that are degenerate with them. Those within 0.3 eV can differ, since a flatter band nearby can outweigh that state.", "The rest of the states lies in shells that aren't named, such as most elements' outer s, or in no orbital, as between the atoms. Most metals' empty p shells aren't projected on, so their neighbours' counts and shares take in part of that weight.", "These states are calculated without spin–orbit coupling, which would split Pt 5d.", "The remaining notes are on the crystal's structure and ground state.", "Nearly all the compounds of Fr from which the hull is built are copies of like elements' compounds, so a missing competing phase is likelier than usual.", "The magnetic orders were compared without spin–orbit coupling, which is strong on Pt, and can change which is lowest.", "r²SCAN can choose the wrong magnetic order, or give one to a crystal that really has none."], "caution": "The crystal's structure or ground state is in some doubt; see the notes after the results.", "structure": {"cell": {"a": 6.087, "b": 10.478, "c": 4.719}, "sites": [["Fr", "2a", 0, 0, 0], ["K", "4g", 0.4469, 0.2191, 0], ["Pt", "2c", 0, 0.5, 0], ["O", "4g", 0.2096, 0.6394, 0]], "relaxed_in": "r²SCAN", "starting_structure": "a guess, made by putting other elements into another crystal's structure, with its cell estimated from like compounds, by learned potentials and a fit to DFT's volumes"}, "values": {"filled_shells": {"K 3p": {"electrons_per_atom": 5.9, "centre_eV": -14.5, "lower_mark_eV": -14.7, "upper_mark_eV": -14.3}, "Pt 5d": {"electrons_per_atom": 8.6, "centre_eV": -2.67, "lower_mark_eV": -5.0, "upper_mark_eV": -0.6}, "O 2p": {"electrons_per_atom": 5.1, "centre_eV": -3.29, "lower_mark_eV": -5.5, "upper_mark_eV": -1.0}}, "shares_within_0.3_eV_of_the_valence_band_top_percent": {"Pt 5d": 49, "O 2p": 46, "the rest": 5}, "shares_within_0.3_eV_of_the_conduction_band_bottom_percent": {"Pt 5d": 51, "O 2p": 43, "the rest": 6}, "shares_of_the_highest_filled_state_percent": {"Pt 5d": 48, "O 2p": 48, "the rest": 3}, "shares_of_the_lowest_empty_state_percent": {"Pt 5d": 54, "O 2p": 35, "the rest": 11}, "other_spins_edge_below_the_valence_band_top_eV": 0.26, "other_spins_edge_above_the_conduction_band_bottom_eV": 1.18, "top_and_bottom_have_opposite_spins": false}, "ground_state": {"method": "r²SCAN", "program": "our DFT code", "energy_above_hull_meV_per_atom": 0, "magnetic_order": "ferromagnetic", "kind_of_order_is_decided_in_this_method": false}, "notes_on_the_results": {"notes": ["The highest energy at which K 3p holds most of the states is −14.26 eV, and the next band begins 5.20 eV above that.", "The remaining notes are on the crystal's structure and ground state.", "The magnetic order is undecided, since the lowest states are too close to rank with confidence.", "The gap depends on the order: in r²SCAN and on the same k-points, another state, with opposed spins and no net moment, has a gap that is 0.05 eV wider.", "Without a U, the gap in r²SCAN of a compound with moments on an open d shell can be several times too narrow."]}, "run_times": {"this_property": ["Our DFT code, r²SCAN single point with density of states (12 atoms, 90 k-points, 648-point k-mesh for the density of states, spin-polarised): 68 s on 16 vCPUs (Intel Xeon)."]}}